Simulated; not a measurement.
{"title": "A surface atom desorbs with its end groups (the surface: bare rutile SnO₂(110); the earlier steps: 4 × HBr on one Sn; what leaves with it: Br₄; the atom: Sn)", "sort": "a surface atom desorbs with its end groups", "series": [{"series": "A surface atom desorbs with its end groups (the earlier steps: 4 × HBr on one cation; what leaves with it: Br₄)", "what_changes": "the surface and its site", "here": "bare rutile SnO₂(110); Sn"}, {"series": "A surface atom desorbs with its end groups (the surface: bare rutile SnO₂(110); the earlier steps: 4 × HX on one Sn; what leaves with it: X₄; the atom: Sn)", "what_changes": "the halogen X", "here": "Br"}], "method": "The structures were to be converged with r²SCAN+rVV10 on a slab, in VASP 6.6.1, after any search for them with a learned potential.", "no_result": "The step wasn't searched, since the product of the earlier step *SnBr₂ + *O + HBr(g) → *SnBr₂–Br + *O–H rearranged as it relaxed. ", "run_times": ["search for the lowest product with the learned potential PET-MAD and D3(BJ), 5 runs (146 to 150 atoms): 363 to 650 s each on 16 vCPUs (AMD EPYC).", "r²SCAN+rVV10 relaxation in VASP, with the learned potential PET-MAD choosing the steps (144 atoms): 1,544 s on 16 vCPUs (AMD EPYC).", "r²SCAN+rVV10 single point in VASP, after a rough start in RPBE, 9 runs (144 to 150 atoms): 328 to 1,808 s each on 32 vCPUs (AMD EPYC, Intel Xeon).", "r²SCAN+rVV10 relaxation of a molecule in VASP, with the learned potential PET-MAD choosing the steps (2 atoms): 61 s on 8 vCPUs (AMD EPYC).", "r²SCAN+rVV10 single point of a molecule in VASP, after a rough start in RPBE (2 atoms): 95 s on 8 vCPUs (AMD EPYC).", "r²SCAN+rVV10 relaxation in VASP, with the learned potential PET-MAD choosing the steps, 8 runs (146 to 150 atoms): 524 to 1,880 s each on 32 vCPUs (AMD EPYC, Intel Xeon)."]}